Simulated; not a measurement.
{"series": "Adsorption of fluorinating gases on bare CoSi₂(111), ending in a Si–Co–Si trilayer", "what_changes": "the gas", "about": "These values are gathered from the members' own records, and the series may have further members that aren't given here. A pair of members is compared in the methods that have both. The methods disagree on it if two put it in opposite orders, each by more than any stated margin, and it's otherwise too close to tell if one is within that margin. Signs are counted likewise. A percentage is null where the mean size is within the margin. Agreement between methods doesn't show that they're right.", "quantities": [{"quantity": "adsorption energy, in eV", "methods_and_checks": ["Plane-wave PAW DFT, with one adsorbate in a periodic slab's cell. A learned potential proposed the poses, r²SCAN+rVV10 relaxed the best, and the other functionals took its lowest structure, which they relaxed again on metals and left as it was elsewhere, so another form may be lower in them. Each value is for the lowest structure found in which the adsorbate stays whole, counted from the clean slab and the free adsorbate, and is negative for binding. A member that reacted in every start, or in effect in its lowest structure, is missing. Reactions weren't searched for and no barrier was calculated, so a member with no remark on a lower product may be only metastable too. Members can also differ in their cell, as each one's coverage shows, and unlike surfaces in their slab's thickness and in how fully they're ended."], "members": [{"member": "HF", "note": "0.9 per nm²; no bond to the surface; its class is unchecked against measurements", "r²SCAN+rVV10": -0.23, "rev-vdW-DF2": -0.21, "vdW-DF2": -0.19}, {"member": "NF3", "note": "0.9 per nm²; no bond to the surface; the search also met a lower product of a reaction, at -11.09 eV in r²SCAN+rVV10; its class is unchecked against measurements", "r²SCAN+rVV10": -0.17, "rev-vdW-DF2": -0.14, "vdW-DF2": -0.17}, {"member": "SF4", "note": "0.9 per nm²; no bond to the surface; the search also met a lower product of a reaction, at -7.48 eV in r²SCAN+rVV10; its class is unchecked against measurements", "r²SCAN+rVV10": -0.29, "rev-vdW-DF2": -0.25, "vdW-DF2": -0.28}, {"member": "SF6", "note": "0.9 per nm²; no bond to the surface; the search also met a lower product of a reaction, at -5.48 eV in r²SCAN+rVV10; its class is unchecked against measurements", "r²SCAN+rVV10": -0.22, "rev-vdW-DF2": -0.18, "vdW-DF2": -0.22}], "agreement": {"margin": 0.05, "all methods": {"on_each_member's_sign": {"agree": 4, "disagree": 0}, "on_each_pair's_order": {"agree": 2, "disagree": 0, "too_close_to_tell": 4}}, "rev-vdW-DF2 against r²SCAN+rVV10": {"on_each_member's_sign": {"agree": 4, "disagree": 0}, "on_each_pair's_order": {"agree": 3, "disagree": 0, "too_close_to_tell": 3}, "mean_difference": 0.0325, "mean_absolute_difference_as_percent_of_the_mean_size": 14.3, "mean_absolute_difference_in_changes_between_members_as_percent_of_their_mean_size": 18.9}, "vdW-DF2 against r²SCAN+rVV10": {"on_each_member's_sign": {"agree": 4, "disagree": 0}, "on_each_pair's_order": {"agree": 3, "disagree": 0, "too_close_to_tell": 3}, "mean_difference": 0.0125, "mean_absolute_difference_as_percent_of_the_mean_size": 5.5, "mean_absolute_difference_in_changes_between_members_as_percent_of_their_mean_size": 35.1}}}]}